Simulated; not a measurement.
{"material": "Pnnm FeSe₂(010) on P6₃/m AcBr₃(11-20)", "family": "junctions of semiconductors and insulators", "design": {"substrate": "AcBr3", "film": "FeSe2", "fit": 1}, "method": "One abrupt interface between two stoichiometric slabs in vacuum, at 0 K, with the film strained to the substrate. Indices are on the axes of each space group's standard setting. Each crystal was relaxed beforehand in r²SCAN+rVV10 in VASP. The learned potential PET-MAD ranked its faces and endings, and with D3 chose the arrangement, and but for magnetic metals and some other magnets set the film's thinning and inner displacements and each slab's far face, which DFT holds as they are. r²SCAN+rVV10 in our DFT code (PAW, 480 eV, dipole correction) relaxed up to 6 Å on each side of the interface, and the same atoms of each slab alone, for up to three pairs of endings. The values are those of the pair with the highest work of separation less the cost of its two cuts, which is the potential's less what the bare slabs gain in DFT. Band edges are those of the unstrained bulk crystals in HSE06, plus any spin–orbit shift, lined up by the atoms' potentials in each slab's middle, and followed to the interface along any field there. The spin–orbit shifts of AcBr₃ and FeSe₂ are from r²SCAN in VASP.", "check_against_measurements": {"summary": "The valence offsets were compared with published measurements on 103 pairs, whatever face was measured, and the conduction offsets on 40, many of them derived from measured gaps. They were 0.91 and 0.93 eV off (root mean square). Half of the valence offsets were within 0.38 eV, but 19 missed by over 1 eV, and the worst by 3.9 eV. Sorted afterwards, those with a face that is said to be made neutral by a partly filled plane, or with a warning of a field, did no better than predicting no change, and those with a gap of over 6 eV were about 1.2 eV off. The work and the dipole are unchecked. About a fifth of the library was added after this comparison: most of its magnets, ordered alloys and semimetals, every crystal of over 24 atoms, and those with Pr, Nd or a noble gas.", "properties": {"valence offset": {"bar": "missed, with a mean error in a change of 0.92 eV, against a bar of 0.35 and 1.76 for predicting no change", "least_change_taken_as_resolved": "0.95 eV"}, "conduction offset": {"bar": "missed, with a mean error in a change of 0.70 eV, against a bar of 0.35 and 1.42 for predicting no change", "least_change_taken_as_resolved": "0.95 eV"}}}, "warnings": ["Nothing tests how far the two crystals would react in time, or whether this interface could be grown. Other faces, endings or oxygen contents can give very different values."], "caution": "Some of these results are doubtful; see the notes after them.", "substrate": {"formula": "AcBr3", "space_group": "P6_3/m", "lattice_lengths_A": [8.083, 8.083, 4.706], "face": "(11-20)", "cells_in_the_ending": 1, "outer_planes_before_relaxing": "Br, Br at 0.9 Å, Br at 1.3 Å, Ac₂ at 2.2 Å (the cut goes through a plane of Br₂, and leaves it partly filled, with Br)", "on_the_relaxed_bare_face": "each element's outermost atom lies at a depth of 0.0 Å for Br and 2.0 Å for Ac", "hse06_gap_eV": 4.93, "r2scan_rvv10_gap_without_spin_orbit_coupling_eV": 4.54, "spin_orbit_coupling_included": true, "bare_ionisation_energy_eV": 7.73, "bare_electron_affinity_eV": 2.8}, "film": {"formula": "FeSe2", "space_group": "Pnnm", "lattice_lengths_A": [4.77, 5.745, 3.572], "face": "(010)", "cells_in_the_ending": 1, "outer_planes_before_relaxing": "Se, Fe at 0.8 Å, Se at 1.5 Å, Se at 2.9 Å", "on_the_relaxed_bare_face": "each element's outermost atom lies at a depth of 0.0 Å for Se and 0.9 Å for Fe", "note": "The lattice lengths are the unstrained crystal's, and the bare levels the strained film's.", "hse06_gap_eV": 1.55, "r2scan_rvv10_gap_without_spin_orbit_coupling_eV": 0.79, "spin_orbit_coupling_included": true, "bare_ionisation_energy_eV": 5.61, "bare_electron_affinity_eV": 4.06}, "fit": "4 cells of FeSe₂(010) on 1 of AcBr₃(11-20), with [100] along [0001], in 65.9 Å² and 136 atoms; the film is strained by −1.4% and −2.0% in the plane and +0.7% along its normal", "values": {"valence_offset_eV": 3.12, "conduction_offset_eV": -0.25, "work_of_separation_J_per_m2": 0.39, "shortest_distance_across_A": 2.48, "interface_dipole_eV": 1.0, "alignment": "straddling (type I), with the lower conduction edge in FeSe₂ and the higher valence edge in FeSe₂"}, "standard_errors": {}, "definitions": {"valence_offset_eV": "The film's valence edge less the substrate's.", "conduction_offset_eV": "The film's conduction edge less the substrate's.", "work_of_separation_J_per_m2": "The energy to part the interface into two relaxed slabs, with the film still strained.", "shortest_distance_across_A": "The shortest distance between an atom of the substrate and one of the film.", "interface_dipole_eV": "How far joining raises the film's levels against the substrate's, from where a common vacuum level puts them."}, "search": ["the learned potential PET-MAD, with D3's dispersion, relaxed 32 placings, and has a work of separation of 0.46 J/m² for this one", "AcBr₃ ends, before relaxing and in one cell of its face, in Br, Br at 0.9 Å, Br at 1.3 Å, Ac₂ at 2.2 Å (the cut goes through a plane of Br₂, and leaves it partly filled, with Br)", "FeSe₂ ends, before relaxing and in one cell of its face, in Se, Fe at 0.8 Å, Se at 1.5 Å, Se at 2.9 Å"], "other_endings": [], "bonding": "shortest distance across 2.48 Å (Fe–Br, the film's atom first); contacts within 1.17 times their covalent radii and 0.7 Å of both atoms' shortest: Fe–Br 4.6 per nm² at 2.48–2.86 Å, Se–Ac 1.5 per nm² at 3.15 Å", "structure": {"cell_A": [[4.706, 0.0, 0.0], [0.0, 14.0, 0.0], [0.0, 0.0, 57.6]], "symbols": "Br Br Br Ac Ac Br Br Br Br Br Br Ac Ac Br Br Br Br Br Br Ac Ac Br Br Br Br Br Br Ac Ac Br Br Br Br Br Br Ac Ac Br Br Br Se Fe Se Se Fe Se Se Fe Se Se Fe Se Se Fe Se Se Fe Se Se Fe Se Se Fe Se Se Fe Se Se Fe Se Se Fe Se Se Fe Se Se Fe Se Se Fe Se Se Fe Se Se Fe Se Se Fe Se Se Fe Se Se Fe Se Se Fe Se Se Fe Se Se Fe Se Se Fe Se Se Fe Se Se Fe Se Se Fe Se Se Fe Se Se Fe Se Se Fe Se Se Fe Se Se Fe Se Se Fe Se", "substrate_atoms": 40, "positions_from_the_learned_potential_A": [[1.18, 11.72, 7.11], [3.53, 0.61, 7.84], [3.53, 4.12, 8.2], [1.17, 2.32, 9.29], [3.53, 11.74, 9.21], [1.18, 9.63, 9.96], [1.18, 13.39, 10.59], [1.18, 4.97, 11.03], [3.53, 1.98, 11.4], [3.53, 7.62, 11.85], [3.53, 11.34, 12.37], [1.18, 9.33, 13.16], [3.53, 4.67, 13.16], [1.18, 2.68, 14.01], [1.18, 6.4, 14.46], [1.18, 11.93, 15.05], [3.53, 9.08, 15.31], [3.53, 0.6, 15.9], [3.53, 4.32, 16.35], [1.18, 2.33, 17.2], [3.53, 11.67, 17.2], [1.18, 9.68, 18.05], [1.18, 13.4, 18.5], [1.18, 4.92, 19.09], [3.53, 2.08, 19.35], [3.53, 7.6, 19.95], [3.53, 11.33, 20.39], [1.18, 9.33, 21.24], [3.53, 4.67, 21.24], [1.18, 2.55, 21.76], [1.18, 6.32, 22.59], [1.18, 11.81, 23.26], [3.54, 8.97, 23.44], [3.52, 0.3, 23.67], [3.53, 4.07, 24.37], [1.16, 1.98, 24.74], [3.54, 11.52, 25.43], [1.19, 9.83, 26.54], [1.17, 13.5, 26.57], [1.2, 3.5, 27.19], [1.06, 10.27, 50.49], [4.5, 12.02, 49.55], [3.05, 10.27, 48.96], [0.71, 12.02, 47.54], [2.05, 10.26, 46.78], [3.41, 12.02, 46.02], [1.06, 10.27, 44.65], [4.41, 12.02, 43.89], [3.05, 10.27, 43.13], [0.69, 12.02, 41.76], [2.05, 10.27, 41.0], [3.41, 12.01, 40.24], [1.06, 10.27, 38.87], [4.41, 12.02, 38.11], [3.05, 10.27, 37.35], [0.69, 12.02, 35.98], [2.05, 10.27, 35.22], [3.41, 12.01, 34.46], [1.06, 10.27, 33.09], [4.4, 12.01, 32.32], [3.06, 10.25, 31.58], [0.73, 12.0, 30.16], [2.12, 10.23, 29.52], [3.44, 11.98, 28.69], [1.06, 13.77, 50.49], [4.5, 1.51, 49.55], [3.05, 13.77, 48.96], [0.71, 1.52, 47.54], [2.05, 13.77, 46.78], [3.41, 1.52, 46.02], [1.06, 13.77, 44.65], [4.41, 1.52, 43.89], [3.05, 13.77, 43.13], [0.69, 1.52, 41.76], [2.05, 13.77, 41.0], [3.41, 1.51, 40.24], [1.06, 13.77, 38.87], [4.41, 1.52, 38.11], [3.05, 13.77, 37.35], [0.69, 1.52, 35.98], [2.05, 13.77, 35.22], [3.41, 1.51, 34.46], [1.06, 13.77, 33.09], [4.4, 1.52, 32.32], [3.06, 13.77, 31.57], [0.69, 1.53, 30.14], [2.13, 13.78, 29.52], [3.45, 1.53, 28.64], [1.06, 3.27, 50.49], [4.5, 5.01, 49.55], [3.05, 3.27, 48.96], [0.71, 5.02, 47.54], [2.05, 3.26, 46.78], [3.41, 5.02, 46.02], [1.06, 3.27, 44.65], [4.41, 5.02, 43.89], [3.05, 3.27, 43.13], [0.69, 5.02, 41.76], [2.05, 3.27, 41.0], [3.41, 5.01, 40.24], [1.06, 3.27, 38.87], [4.41, 5.02, 38.11], [3.05, 3.27, 37.35], [0.69, 5.02, 35.98], [2.05, 3.27, 35.22], [3.41, 5.01, 34.46], [1.07, 3.26, 33.09], [4.41, 5.01, 32.36], [3.06, 3.27, 31.58], [0.69, 5.05, 30.2], [2.12, 3.3, 29.5], [3.45, 5.11, 28.7], [1.06, 6.77, 50.49], [4.5, 8.52, 49.55], [3.05, 6.77, 48.96], [0.71, 8.52, 47.54], [2.05, 6.76, 46.78], [3.41, 8.52, 46.02], [1.06, 6.77, 44.65], [4.41, 8.52, 43.89], [3.05, 6.77, 43.13], [0.69, 8.52, 41.76], [2.05, 6.77, 41.0], [3.41, 8.51, 40.24], [1.06, 6.77, 38.87], [4.41, 8.52, 38.11], [3.05, 6.77, 37.35], [0.69, 8.52, 35.98], [2.05, 6.77, 35.22], [3.41, 8.51, 34.46], [1.05, 6.77, 33.11], [4.4, 8.51, 32.35], [3.06, 6.77, 31.61], [0.68, 8.49, 30.18], [2.14, 6.77, 29.6], [3.45, 8.45, 28.66]], "relaxed_positions_A": [[1.18, 11.72, 7.11], [3.53, 0.61, 7.84], [3.53, 4.12, 8.2], [1.17, 2.32, 9.29], [3.53, 11.74, 9.21], [1.18, 9.63, 9.96], [1.18, 13.39, 10.59], [1.18, 4.97, 11.03], [3.53, 1.98, 11.4], [3.53, 7.62, 11.85], [3.53, 11.34, 12.37], [1.18, 9.33, 13.16], [3.53, 4.67, 13.16], [1.18, 2.68, 14.01], [1.18, 6.4, 14.46], [1.18, 11.93, 15.05], [3.53, 9.08, 15.31], [3.53, 0.6, 15.9], [3.53, 4.32, 16.35], [1.18, 2.33, 17.2], [3.53, 11.67, 17.2], [1.18, 9.68, 18.05], [1.18, 13.4, 18.5], [1.18, 4.92, 19.09], [3.53, 2.08, 19.35], [3.53, 7.6, 19.95], [3.53, 11.33, 20.39], [1.18, 9.33, 21.24], [3.53, 4.67, 21.24], [1.19, 2.59, 21.86], [1.18, 6.35, 22.55], [1.2, 11.74, 23.34], [3.55, 9.01, 23.45], [3.57, 0.32, 23.82], [3.56, 4.08, 24.37], [1.22, 2.03, 24.87], [3.57, 11.54, 25.53], [1.22, 9.91, 26.72], [1.21, 13.55, 26.71], [1.15, 3.68, 27.18], [1.03, 10.26, 50.43], [4.47, 12.01, 49.5], [3.02, 10.26, 48.91], [0.68, 12.01, 47.49], [2.02, 10.26, 46.72], [3.38, 12.01, 45.97], [1.03, 10.26, 44.6], [4.37, 12.01, 43.84], [3.01, 10.27, 43.08], [0.66, 12.02, 41.71], [2.02, 10.26, 40.95], [3.38, 12.01, 40.19], [1.03, 10.26, 38.82], [4.37, 12.01, 38.06], [3.01, 10.27, 37.3], [0.66, 12.02, 35.93], [2.02, 10.26, 35.17], [3.38, 12.01, 34.41], [1.02, 10.26, 33.04], [4.37, 12.01, 32.25], [3.02, 10.25, 31.52], [0.7, 11.99, 30.11], [2.06, 10.23, 29.43], [3.41, 11.97, 28.64], [1.03, 13.76, 50.43], [4.47, 1.51, 49.5], [3.02, 13.76, 48.91], [0.68, 1.51, 47.49], [2.02, 13.76, 46.72], [3.38, 1.51, 45.97], [1.03, 13.76, 44.6], [4.37, 1.51, 43.84], [3.01, 13.77, 43.08], [0.66, 1.52, 41.71], [2.02, 13.76, 40.95], [3.38, 1.51, 40.19], [1.03, 13.76, 38.82], [4.37, 1.51, 38.06], [3.01, 13.77, 37.3], [0.66, 1.52, 35.93], [2.02, 13.76, 35.17], [3.38, 1.51, 34.41], [1.02, 13.76, 33.02], [4.37, 1.51, 32.26], [3.02, 13.77, 31.5], [0.67, 1.52, 30.08], [2.06, 13.76, 29.42], [3.4, 1.53, 28.57], [1.03, 3.26, 50.43], [4.47, 5.01, 49.5], [3.02, 3.26, 48.91], [0.68, 5.01, 47.49], [2.02, 3.26, 46.72], [3.38, 5.01, 45.97], [1.03, 3.26, 44.6], [4.37, 5.01, 43.84], [3.01, 3.27, 43.08], [0.66, 5.02, 41.71], [2.02, 3.26, 40.95], [3.38, 5.01, 40.19], [1.03, 3.26, 38.82], [4.37, 5.01, 38.06], [3.01, 3.27, 37.3], [0.66, 5.02, 35.93], [2.02, 3.26, 35.17], [3.38, 5.01, 34.41], [1.03, 3.25, 33.04], [4.37, 5.0, 32.31], [3.03, 3.26, 31.53], [0.68, 5.03, 30.19], [2.08, 3.29, 29.44], [3.42, 5.11, 28.71], [1.03, 6.76, 50.43], [4.47, 8.51, 49.5], [3.02, 6.76, 48.91], [0.68, 8.51, 47.49], [2.02, 6.76, 46.72], [3.38, 8.51, 45.97], [1.03, 6.76, 44.6], [4.37, 8.51, 43.84], [3.01, 6.77, 43.08], [0.66, 8.52, 41.71], [2.02, 6.76, 40.95], [3.38, 8.51, 40.19], [1.03, 6.76, 38.82], [4.37, 8.51, 38.06], [3.01, 6.77, 37.3], [0.66, 8.52, 35.93], [2.02, 6.76, 35.17], [3.38, 8.51, 34.41], [1.02, 6.76, 33.07], [4.37, 8.52, 32.3], [3.03, 6.76, 31.58], [0.66, 8.5, 30.15], [2.08, 6.77, 29.57], [3.41, 8.44, 28.64]], "largest_force_eV_per_A": 0.026}, "notes_on_the_results": {"warnings": ["AcBr₃'s bare levels, and so the dipole, are those of its partly filled plane, and may be far from a real surface's. So may the line-up, where the crystals hardly bond.", "Alone, the slab of FeSe₂ has states deep in its gap, as a face that isn't fully reconstructed does. Its bare levels, the dipole and the work may therefore be far from a real surface's, and so may the line-up where the crystals hardly bond.", "The joined cell has next to no gap in r²SCAN, so the offsets depend on how the states there are filled.", "The joined cell has rearranged, moving an atom of Br in AcBr₃ by 2.9 Å, and another search could end elsewhere.", "The crystals have begun to react or mix, and the values include that. These atoms have lost at least half of their shortest bonds to their own crystal, and are bonded to the other: 1 Br of AcBr₃ (from Ac to Fe).", "The comparison with measurements had no search of the whole zone, and took every spin–orbit shift from r²SCAN, so it doesn't test how the edges of FeSe₂ are found here."]}, "run_times": ["structure search with the learned potential PET-MAD and D3 (136 atoms): 168 s on 16 vCPUs (Intel Xeon).", "r²SCAN+rVV10 potentials and edges of a bulk crystal in our DFT code (8 atoms): 7 s on 16 vCPUs (Intel Xeon).", "HSE06 band edges of a bulk crystal in our DFT code (8 atoms): 58 s on 16 vCPUs (AMD EPYC).", "r²SCAN+rVV10 potentials and edges of a bulk crystal in our DFT code (6 atoms): 6 s on 16 vCPUs (AMD EPYC).", "HSE06 band edges of a bulk crystal in our DFT code (6 atoms): 12 s on 16 vCPUs (AMD EPYC).", "r²SCAN+rVV10 relaxation of a slab in our DFT code, 3 runs (40 to 136 atoms): 122 to 9,530 s each on 16 vCPUs (AMD EPYC, Intel Xeon).", "r²SCAN+rVV10 single point of a slab in our DFT code (136 atoms): 1,358 s on 60 vCPUs (Intel Xeon).", "r²SCAN+rVV10 single point of a slab in our DFT code (40 atoms): 63 s on 16 vCPUs (AMD EPYC).", "r²SCAN+rVV10 relaxation of a slab in our DFT code (96 atoms): 268 s on 16 vCPUs (Intel Xeon).", "r²SCAN+rVV10 single point of a slab in our DFT code (96 atoms): 75 s on 16 vCPUs (Intel Xeon).", "HSE06 band edges of AcBr₃, at listed points and over the zone, in our DFT code (8 atoms): 11 s on 16 vCPUs (AMD EPYC).", "HSE06 band edges of FeSe₂, at listed points and over the zone, in our DFT code (6 atoms): 11 s on 16 vCPUs (AMD EPYC)."]}